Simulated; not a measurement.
{"formula": "ZnAu2I4", "space_group": "I-42m", "property": "band gap", "method": {"name": "HSE06, without phonons or spin–orbit coupling, but for the values that name the coupling", "program": "dft", "known_error": "In our tests on 31 oxides and halides of Zn, Cd, Ga, In, Ge, Sn or Sb, HSE06's gap was nearly always narrower than the measured one, by 0.55 eV on average."}, "notes": ["The change that spin–orbit coupling makes to the gap is from HSE06 made self-consistent with it."], "values": {"band_gap_eV": 2.07, "gap_type": "direct", "valence_top_at": "Γ", "conduction_bottom_at": "Γ", "least_direct_gap_eV": 2.07, "band_gap_with_spin_orbit_eV": 1.81, "least_direct_gap_with_spin_orbit_eV": 1.81}, "structure": {"cell": {"a": 6.321, "c": 11.873}, "sites": [["Au", "4d", 0, 0.5, 0.25], ["Zn", "2a", 0, 0, 0], ["I", "8i", 0.2467, 0.2467, 0.3883]], "relaxed_in": "r²SCAN+rVV10", "starting_structure": "a guess, made by putting other elements into a structure that a learned potential had relaxed, and scaling its cell"}, "ground_state": {"method": "r²SCAN+rVV10", "program": "dft", "energy_above_hull_meV_per_atom": 111, "band_gap_eV": 1.37, "band_gap_with_spin_orbit_eV": 1.17, "magnetic_order": "none"}, "notes_on_the_results": {"notes": ["The remaining notes are on the crystal's structure and ground state.", "Another structure of this formula, one built by analogy with a form of Ag₂ZnI₄, in space group Pmn2_1, lies 22 meV per atom below the crystal."]}, "run_times": {"this_property": ["HSE06 single point with band energies, 2 runs (7 atoms): 14 s (16 k-points, bands at 1 k-point) and 38 s (75 k-points, bands at 2 k-points) on 16 vCPUs (Intel Xeon).", "HSE06+SOC single point with band energies (7 atoms, 16 k-points, bands at 1 k-point): 3.8 min on 16 vCPUs (Intel Xeon).", "Together these used 74 vCPU-minutes."]}}